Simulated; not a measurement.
{"property": "how strain changes a point defect's energies", "host": "bixbyite Y2O3", "formula": "Y2O3", "defect": "Ca on a site of Y paired with F on a site of O", "symbol": "Ca_Y–F_O", "method": "Plane-wave PAW DFT, in a supercell of 160 sites with one k-point away from Γ, Gaussian smearing of 0.01 eV and no symmetry, at 0 K and without vibrations, dispersion or spin–orbit coupling. Each charge starts from its own lowest site, structure and spin, which a search of many sites, rebonded shapes and random moves had found in r²SCAN and HSE06, without strain and with an older build. HSE06 relaxed the atoms to 0.005 eV/Å without strain, and to 0.01 at each strain of the series. DD-r²SCAN, r²SCAN and HSEsol each moved the atoms again, without strain. Each method has its own lattice and elastic constants, and its cutoff's middle is 510 eV in HSE06, 570 eV in DD-r²SCAN, 570 eV in r²SCAN and 570 eV in HSEsol. DD-r²SCAN is a dielectric-dependent global hybrid on r²SCAN, whose 26.7% of exact exchange is the inverse of r²SCAN's optical permittivity. Each relaxed cell was searched for lower electronic states, with an open shell's net spin held. A strained one starts from the unstrained structure and magnetic order, so another form may come lower under strain. Dipoles come from the stress less the perfect supercell's, averaged over the defect's own symmetry. Charged formation energies have Kumagai and Oba's correction, with r²SCAN's static permittivity and its slope in the strain. Their dipoles take the band edge's own slope, in place of the program's estimated offset.", "known_error": "Against measurements, and as a share of their mean size, HSE06 missed the volumes of 12 dopants in Si, Ge, GaAs and diamond by 20% on average, the pressure shifts of 16 levels in Si, Ge, GaAs and InP by 19%, and the traceless dipoles of 6 defects in Si and diamond by 26%, with every clear sign right. Most of those levels' shifts are largely the band's own. No other host was checked, and so no oxide or nitride.", "definitions": "Strain and stress are positive in tension. The conventional cell's a lies along x and its b in the plane of x and y, and tensors are listed as xx, yy, zz, yz, xz and xy. The elastic dipole is minus the formation energy's slope in the strain, with the atoms' chemical potentials fixed. The relaxation volume is that energy's slope in the pressure, where 1 Å³ is 6.24 meV/GPa. It's the crystal's change of volume at a fixed number of sites. An atom's listed neighbours are only its nearest, and may leave out bonds that are over about a tenth longer. A charged defect's values depend on where its electrons go, and have the Fermi level tied to the valence band's top unless they name the conduction band. Where a strain splits either edge, dipoles and slopes take its mean, while the series takes the highest valence state and the lowest conduction one. Under biaxial strain the crystal is a film on the named plane with a free face, and under uniaxial stress a bar along the named direction with free sides, both by linear elasticity. Slopes are for the printed orientation under each equivalent plane or direction. The series takes at each sign the one that lowers the energy most, as if the defect could turn. Each charge is oriented and turned by itself, so the difference of two charges' printed slopes needn't be a level's. The values hold only for the printed form and its copies under the host's symmetry. Any form on an unlike site or along an unlike bond wasn't strained, though it can lie close in energy and have slopes of the other sign.", "notes": ["By the search it can also take the charge -2, at which it wasn't strained.", "All the methods share a supercell and k-point that needn't have the host's symmetry. Where an unpaired electron has nearly equal orbitals to choose from, that can pick one or turn the dipole.", "r²SCAN has no value for the charge +1, since its spin was shared out differently.", "At a biaxial strain of +2% in HSE06, the charge +1 may have changed its form, as an atom moved 0.24 Å and its spin moved."], "host_crystal": {"space_group": "Ia-3", "a_b_c_Å": {"HSE06": [10.587, 10.587, 10.587], "DD-r²SCAN": [10.566, 10.566, 10.566], "r²SCAN": [10.609, 10.609, 10.609], "HSEsol": [10.511, 10.511, 10.511]}, "volume_per_atom_Å3": {"HSE06": 14.83, "DD-r²SCAN": 14.75, "r²SCAN": 14.93, "HSEsol": 14.52}, "bulk_modulus_GPa": {"HSE06": 149, "DD-r²SCAN": 156, "r²SCAN": 149, "HSEsol": 157}, "elastic_constants_in_HSE06_GPa": {"C11": 226, "C12": 110, "C44": 76}, "band_gap_eV": {"HSE06": 5.69, "DD-r²SCAN": 6.87, "r²SCAN": 4.67, "HSEsol": 5.64}, "gap_under_pressure_meV_per_GPa": {"HSE06": 28.9, "DD-r²SCAN": 29.2, "r²SCAN": 27.2, "HSEsol": 27.0}, "dipole_to_add_per_unit_charge_for_the_conduction_band_in_HSE06_eV": [4.3, 4.3, 4.3, 0.0, 0.0, 0.0]}, "states": [{"charge": 1, "net_spin_μB": 1, "structure_in_HSE06": {"point_group_within_0.04_Å": "1", "in_words": "One Ca has 5 O at 2.27 to 2.47 Å and 1 F at 2.43 Å, and lies 0.17 Å from a site of Y, which in the perfect crystal has 6 neighbours at a mean 2.28 Å. One F has 3 Y at 2.33 to 2.47 Å and 1 Ca at 2.43 Å, and lies on a site of O, which in the perfect crystal has 4 neighbours at a mean 2.28 Å. The largest moments, in μB, are 0.74 on O.", "nearest_atoms_Å": ["F 0.85 -0.49 0.71", "Ca -0.85 0.49 -0.71", "O -2.08 -1.01 0.46", "O -2.23 1.66 -2.08", "O -1.78 1.93 0.86", "Y 2.00 0.59 2.42", "O 0.41 -0.86 -2.14", "Y 1.62 -2.19 -0.73", "O 0.64 2.20 -1.71", "Y -0.77 -1.81 2.04"]}, "Bader_charges_and_volumes_in_HSE06": "Ca +1.60 e and 12.1 Å³; F -0.87 e and 14.7 Å³; the perfect host's O -1.49 e and 16.2 Å³; the perfect host's Y +2.23 e and 12.8 Å³", "elastic_dipole_eV": {"HSE06": [4.8, 4.1, 3.0, 0.0, 0.7, -0.2], "DD-r²SCAN": [4.6, 4.0, 3.0, 0.1, 0.8, -0.1], "HSEsol": [4.5, 3.8, 2.5, -0.2, 0.6, -0.2]}, "relaxation_volume_Å3": {"HSE06": 4.3, "DD-r²SCAN": 4.0, "HSEsol": 3.7}, "relaxation_volume_with_the_Fermi_level_at_the_conduction_band_Å3": {"HSE06": 8.9, "DD-r²SCAN": 8.6, "HSEsol": 8.0}, "slopes_of_the_formation_energy": {"meV_per_%_of_biaxial_strain": {"(0 0 1)": {"HSE06": -60, "DD-r²SCAN": -55, "HSEsol": -58}, "(0 1 0)": {"HSE06": -38, "DD-r²SCAN": -36, "HSEsol": -31}, "(1 0 0)": {"HSE06": -24, "DD-r²SCAN": -24, "HSEsol": -18}}, "meV_per_%_of_strain_under_uniaxial_stress": {"[1 1 0]": {"HSE06": -21, "DD-r²SCAN": -21, "HSEsol": -21}, "[1 -1 0]": {"HSE06": -27, "DD-r²SCAN": -24, "HSEsol": -26}, "[1 0 -1]": {"HSE06": -6, "DD-r²SCAN": -5, "HSEsol": -5}, "[1 0 1]": {"HSE06": -24, "DD-r²SCAN": -25, "HSEsol": -20}, "[0 1 -1], [0 1 1]": {"HSE06": -10, "DD-r²SCAN": -10, "HSEsol": -7}}}}, {"charge": 0, "net_spin_μB": 0, "structure_in_HSE06": {"point_group_within_0.1_Å": "1", "in_words": "One Ca has 5 O at 2.28 to 2.36 Å and 1 F at 2.43 Å, and lies on a site of Y, which in the perfect crystal has 6 neighbours at a mean 2.28 Å. One F has 3 Y at 2.33 to 2.46 Å and 1 Ca at 2.43 Å, and lies on a site of O, which in the perfect crystal has 4 neighbours at a mean 2.28 Å.", "nearest_atoms_Å": ["F 0.82 -0.54 0.72", "Ca -0.82 0.54 -0.72", "O -2.29 1.63 -2.08", "Y 1.96 0.57 2.42", "O 0.66 2.04 -1.75", "O -1.83 1.92 0.88", "Y 1.58 -2.21 -0.75", "O -2.12 -1.03 0.46", "O 0.36 -0.92 -2.15", "Y -0.81 -1.84 2.03"]}, "Bader_charges_and_volumes_in_HSE06": "Ca +1.60 e and 12.0 Å³; F -0.87 e and 14.5 Å³", "elastic_dipole_eV": {"HSE06": [2.6, 2.1, 2.9, 0.5, 0.1, -0.1], "DD-r²SCAN": [2.3, 1.8, 2.5, 0.4, 0.1, -0.1], "r²SCAN": [2.2, 1.7, 2.4, 0.4, 0.1, -0.1], "HSEsol": [2.4, 1.9, 2.6, 0.4, 0.1, -0.1]}, "relaxation_volume_Å3": {"HSE06": 2.7, "DD-r²SCAN": 2.3, "r²SCAN": 2.3, "HSEsol": 2.3}, "slopes_of_the_formation_energy": {"meV_per_%_of_biaxial_strain": {"(0 0 1)": {"HSE06": -19, "DD-r²SCAN": -16, "r²SCAN": -14, "HSEsol": -16}, "(0 1 0)": {"HSE06": -35, "DD-r²SCAN": -31, "r²SCAN": -29, "HSEsol": -31}, "(1 0 0)": {"HSE06": -24, "DD-r²SCAN": -20, "r²SCAN": -19, "HSEsol": -21}}, "meV_per_%_of_strain_under_uniaxial_stress": {"[1 1 0]": {"HSE06": -6, "DD-r²SCAN": -6, "r²SCAN": -4, "HSEsol": -6}, "[1 -1 0]": {"HSE06": -9, "DD-r²SCAN": -7, "r²SCAN": -7, "HSEsol": -7}, "[1 0 -1]": {"HSE06": -13, "DD-r²SCAN": -11, "r²SCAN": -11, "HSEsol": -11}, "[1 0 1], [0 1 1]": {"HSE06": -15, "DD-r²SCAN": -14, "r²SCAN": -13, "HSEsol": -14}, "[0 1 -1]": {"HSE06": -4, "DD-r²SCAN": -3, "r²SCAN": -3, "HSEsol": -3}}}}, {"charge": -1, "net_spin_μB": 1, "structure_in_HSE06": {"point_group_within_0.04_Å": "1", "in_words": "One Ca has 5 O at 2.27 to 2.38 Å and 1 F at 2.29 Å, and lies on a site of Y, which in the perfect crystal has 6 neighbours at a mean 2.28 Å. One F has 1 Ca at 2.29 Å and 3 Y at 2.33 to 2.41 Å, and lies 0.16 Å from a site of O, which in the perfect crystal has 4 neighbours at a mean 2.28 Å. The largest moments, in μB, are 0.19 on Y and 0.18 on Y.", "nearest_atoms_Å": ["Ca -0.49 -0.73 -0.73", "F 0.49 0.74 0.73", "O -1.59 -2.08 -2.19", "Y -0.41 2.36 2.14", "O -1.87 0.88 -1.74", "O 0.96 -2.13 0.48", "O -2.00 -1.76 0.77", "O 1.09 0.46 -2.04", "Y 1.88 2.03 -0.70", "Y 2.18 -0.65 1.74"]}, "elastic_dipole_eV": {"HSE06": [4.7, 5.5, 4.9, 0.8, 0.7, -0.8], "DD-r²SCAN": [4.5, 5.2, 4.7, 0.8, 0.6, -0.7], "r²SCAN": [4.3, 4.9, 4.4, 0.8, 0.7, -0.7], "HSEsol": [4.4, 5.1, 4.6, 0.8, 0.6, -0.8]}, "relaxation_volume_Å3": {"HSE06": 5.4, "DD-r²SCAN": 5.0, "r²SCAN": 4.9, "HSEsol": 4.8}, "relaxation_volume_with_the_Fermi_level_at_the_conduction_band_Å3": {"HSE06": 0.8, "DD-r²SCAN": 0.3, "r²SCAN": 0.5, "HSEsol": 0.5}, "slopes_of_the_formation_energy": {"meV_per_%_of_biaxial_strain": {"(0 0 1)": {"HSE06": -54, "DD-r²SCAN": -51, "r²SCAN": -47, "HSEsol": -49}, "(0 1 0)": {"HSE06": -43, "DD-r²SCAN": -41, "r²SCAN": -37, "HSEsol": -38}, "(1 0 0)": {"HSE06": -58, "DD-r²SCAN": -54, "r²SCAN": -51, "HSEsol": -52}}, "meV_per_%_of_strain_under_uniaxial_stress": {"[1 1 0]": {"HSE06": -12, "DD-r²SCAN": -12, "r²SCAN": -10, "HSEsol": -10}, "[1 -1 0]": {"HSE06": -31, "DD-r²SCAN": -29, "r²SCAN": -28, "HSEsol": -29}, "[1 0 -1]": {"HSE06": -9, "DD-r²SCAN": -9, "r²SCAN": -7, "HSEsol": -8}, "[1 0 1]": {"HSE06": -25, "DD-r²SCAN": -24, "r²SCAN": -23, "HSEsol": -23}, "[0 1 -1]": {"HSE06": -14, "DD-r²SCAN": -13, "r²SCAN": -11, "HSEsol": -12}, "[0 1 1]": {"HSE06": -32, "DD-r²SCAN": -31, "r²SCAN": -30, "HSEsol": -30}}}}], "levels": [{"transition": "(+1/0)", "above_the_valence_band_eV": {"HSE06": 0.36, "DD-r²SCAN": 1.08, "HSEsol": 0.29}, "growth_of_its_distance_from_the_valence_band_meV_per_GPa": {"HSE06": -10, "DD-r²SCAN": -10, "HSEsol": -8}, "growth_of_its_distance_from_the_conduction_band_meV_per_GPa": {"HSE06": 39, "DD-r²SCAN": 40, "HSEsol": 35}}, {"transition": "(0/-1)", "above_the_valence_band_eV": {"HSE06": 5.41, "DD-r²SCAN": 6.14, "r²SCAN": 4.58, "HSEsol": 5.44}, "growth_of_its_distance_from_the_valence_band_meV_per_GPa": {"HSE06": 17, "DD-r²SCAN": 17, "r²SCAN": 16, "HSEsol": 15}, "growth_of_its_distance_from_the_conduction_band_meV_per_GPa": {"HSE06": 12, "DD-r²SCAN": 13, "r²SCAN": 11, "HSEsol": 12}}], "agreement_of_the_methods": "Each of the defect's volumes and slopes has 3 to 4 methods. Of the 31 that aren't close to zero, they agree on every sign, and their range is a median 15% of the largest size. They agree on the order of the charges' volumes.", "series_in_HSE06": {"hydrostatic_pressure": {"volume_change_%": [-1.5, 0.0, 1.5], "pressure_GPa": [2.31, 0.0, -2.16], "band_gap_eV": [5.75, 5.685, 5.621], "charge_+1": {"change_in_formation_energy_meV": [57, 0, -62], "the_same_at_the_conduction_band_meV": [121, 0, -126], "mean_distance_from_Ca_to_its_5_nearest_O_Å": [2.322, 2.338, 2.354], "mean_distance_from_F_to_its_3_nearest_Y_Å": [2.371, 2.385, 2.4]}, "charge_0": {"change_in_formation_energy_meV": [36, 0, -40], "mean_distance_from_Ca_to_its_5_nearest_O_Å": [2.321, 2.336, 2.351], "mean_distance_from_F_to_its_3_nearest_Y_Å": [2.363, 2.377, 2.391]}, "charge_-1": {"change_in_formation_energy_meV": [74, 0, -77], "mean_distance_from_Ca_to_its_5_nearest_O_Å": [2.324, 2.34, 2.355], "mean_distance_from_F_to_its_1_nearest_Ca_Å": [2.279, 2.292, 2.306]}, "(+1/0)_above_the_valence_band_eV": [0.339, 0.36, 0.381], "(0/-1)_above_the_valence_band_eV": [5.442, 5.405, 5.368]}, "biaxial_strain_on_(0 0 1)_unless_another_is_named": {"strain_%": [-2.0, -1.0, 0.0, 1.0, 2.0], "stress_GPa": [-4.82, -2.34, 0.0, 2.22, 4.31], "volume_change_per_unit_strain": 1.02, "band_gap_eV": [5.732, 5.714, 5.685, 5.617, 5.537], "rise_of_the_valence_top_beyond_its_mean_slope_meV": [33, 13, 0, 23, 56], "charge_+1": {"plane": ["(1 0 0)", "(1 0 0)", null, "(0 0 1)", "(0 0 1)"], "change_in_formation_energy_meV": [13, 19, 0, -51, -132], "the_same_at_the_conduction_band_meV": [60, 47, 0, -119, -280], "mean_distance_from_Ca_to_its_5_nearest_O_Å": [2.319, 2.33, 2.338, 2.353, 2.375], "mean_distance_from_F_to_its_3_nearest_Y_Å": [2.371, 2.378, 2.385, 2.393, 2.402]}, "charge_0": {"plane": ["(0 0 1)", "(0 0 1)", null, "(0 1 0)", "(0 1 0)"], "change_in_formation_energy_meV": [19, 14, 0, -39, -86], "mean_distance_from_Ca_to_its_5_nearest_O_Å": [2.315, 2.325, 2.336, 2.35, 2.364], "mean_distance_from_F_to_its_3_nearest_Y_Å": [2.362, 2.369, 2.377, 2.393, 2.409]}, "charge_-1": {"plane": ["(0 1 0)", "(0 1 0)", null, "(1 0 0)", "(1 0 0)"], "change_in_formation_energy_meV": [44, 27, 0, -82, -178], "mean_distance_from_Ca_to_its_5_nearest_O_Å": [2.319, 2.329, 2.34, 2.353, 2.367], "mean_distance_from_F_to_its_1_nearest_Ca_Å": [2.283, 2.287, 2.292, 2.295, 2.298]}, "(+1/0)_above_the_valence_band_eV": [0.365, 0.355, 0.36, 0.372, 0.405], "(0/-1)_above_the_valence_band_eV": [5.429, 5.418, 5.405, 5.362, 5.313]}, "uniaxial_stress_along_[1 1 0]_unless_another_is_named": {"strain_%": [-1.0, 0.0, 1.0], "stress_GPa": [-1.86, 0.0, 1.8], "volume_change_per_unit_strain": 0.41, "band_gap_eV": [5.696, 5.685, 5.658], "rise_of_the_valence_top_beyond_its_mean_slope_meV": [5, 0, 8], "charge_+1": {"direction": ["[1 0 -1]", null, "[1 -1 0]"], "change_in_formation_energy_meV": [9, 0, -24], "the_same_at_the_conduction_band_meV": [20, 0, -51], "mean_distance_from_Ca_to_its_5_nearest_O_Å": [2.331, 2.338, 2.341], "mean_distance_from_F_to_its_3_nearest_Y_Å": [2.38, 2.385, 2.384]}, "charge_0": {"direction": ["[0 1 -1]", null, "[1 0 1]"], "change_in_formation_energy_meV": [2, 0, -17], "mean_distance_from_Ca_to_its_5_nearest_O_Å": [2.334, 2.336, 2.339], "mean_distance_from_F_to_its_3_nearest_Y_Å": [2.379, 2.377, 2.383]}, "charge_-1": {"direction": ["[1 0 -1]", null, "[0 1 1]"], "change_in_formation_energy_meV": [2, 0, -41], "mean_distance_from_Ca_to_its_5_nearest_O_Å": [2.333, 2.34, 2.343], "mean_distance_from_F_to_its_1_nearest_Ca_Å": [2.296, 2.292, 2.302]}, "(+1/0)_above_the_valence_band_eV": [0.353, 0.36, 0.367], "(0/-1)_above_the_valence_band_eV": [5.405, 5.405, 5.381]}}, "run_times": ["HSE06 relaxation and search for lower states of the perfect supercell, in the DFT code (160 atoms): 39 s on one H200.", "HSE06 relaxation and search for lower states, in the DFT code, 3 runs (160 atoms): 40 to 49 s each on one H100.", "HSE06 relaxations and searches for lower states under strain of the perfect supercell, in the DFT code, 6 runs (160 atoms): 62 to 134 s each on one H200.", "HSE06 relaxations and searches for lower states under strain of the perfect supercell, in the DFT code, 3 runs (160 atoms): 72 to 123 s each on one H100.", "HSE06 relaxations and searches for lower states under strain, in the DFT code, 3 runs (160 atoms): 242 to 366 s each on one H100.", "DD-r²SCAN relaxation and search for lower states of the perfect supercell, in the DFT code (160 atoms): 51 s on one H200.", "DD-r²SCAN relaxation and search for lower states, in the DFT code, 3 runs (160 atoms): 57 to 78 s each on one H100.", "r²SCAN relaxation and search for lower states of the perfect supercell, in the DFT code (160 atoms): 117 s on 16 vCPUs (AMD EPYC).", "r²SCAN relaxation and search for lower states, in the DFT code, 3 runs (160 atoms): 263 to 444 s each on 16 vCPUs (AMD EPYC 9755, Intel Xeon 6975P-C).", "HSEsol relaxation and search for lower states of the perfect supercell, in the DFT code (160 atoms): 76 s on one H100.", "HSEsol relaxation and search for lower states, in the DFT code, 3 runs (160 atoms): 59 to 86 s each on one H100."]}